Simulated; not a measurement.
{"material": "Pmn2₁ Cu₂HgSiSe₄(110) on P6₃/mmc Zr₂N₂S(0001)", "family": "junctions of semiconductors and insulators", "design": {"substrate": "Zr2N2S", "film": "Cu2HgSiSe4", "fit": 1}, "method": "One abrupt interface between two stoichiometric slabs in vacuum, at 0 K, with the film strained to the substrate. Indices are on the axes of each space group's standard setting. Each crystal was relaxed beforehand in r²SCAN+rVV10 in VASP. The learned potential PET-MAD ranked its faces and endings, and with D3 chose the arrangement, and but for magnetic metals and some other magnets set the film's thinning and inner displacements and each slab's far face, which DFT holds as they are. r²SCAN+rVV10 in our DFT code (PAW, 480 eV, dipole correction) relaxed up to 6 Å on each side of the interface, and the same atoms of each slab alone, for up to three pairs of endings. The values are those of the pair with the highest work of separation less the cost of its two cuts, which is the potential's less what the bare slabs gain in DFT. Band edges are those of the unstrained bulk crystals in HSE06, plus any spin–orbit shift from r²SCAN in VASP, lined up by the atoms' potentials in each slab's middle, and followed to the interface along any field there.", "check_against_measurements": {"summary": "The valence offsets were compared with published measurements on 103 pairs, whatever face was measured, and the conduction offsets on 40, many of them derived from measured gaps. They were 0.91 and 0.93 eV off (root mean square). Half of the valence offsets were within 0.38 eV, but 19 missed by over 1 eV, and the worst by 3.9 eV. Sorted afterwards, those with a face that is said to be made neutral by a partly filled plane, or with a warning of a field, did no better than predicting no change, and those with a gap of over 6 eV were about 1.2 eV off. The work and the dipole are unchecked. About a fifth of the library was added after this comparison: most of its magnets, ordered alloys and semimetals, every crystal of over 24 atoms, and those with Pr, Nd or a noble gas.", "properties": {"valence offset": {"bar": "missed, with a mean error in a change of 0.92 eV, against a bar of 0.35 and 1.76 for predicting no change", "least_change_taken_as_resolved": "0.95 eV"}, "conduction offset": {"bar": "missed, with a mean error in a change of 0.70 eV, against a bar of 0.35 and 1.42 for predicting no change", "least_change_taken_as_resolved": "0.95 eV"}}}, "warnings": ["Spin–orbit coupling may close or invert Cu₂HgSiSe₄'s gap, which these edges don't allow for, so they may be out by a few tenths of an eV.", "Nothing tests how far the two crystals would react in time, or whether this interface could be grown. Other faces, endings or oxygen contents can give very different values."], "substrate": {"formula": "Zr2N2S", "space_group": "P6_3/mmc", "lattice_lengths_A": [3.612, 3.612, 12.842], "face": "(0001)", "cells_in_the_ending": 1, "outer_planes_before_relaxing": "N, Zr at 0.4 Å, S at 2.3 Å", "on_the_relaxed_bare_face": "each element's outermost atom lies at a depth of 0.0 Å for N, 0.5 Å for Zr and 2.4 Å for S", "hse06_gap_eV": 1.43, "r2scan_rvv10_gap_without_spin_orbit_coupling_eV": 0.88, "spin_orbit_coupling_included": true, "bare_ionisation_energy_eV": 5.73, "bare_electron_affinity_eV": 4.3}, "film": {"formula": "Cu2HgSiSe4", "space_group": "Pmn2_1", "lattice_lengths_A": [8.003, 6.772, 6.574], "face": "(110)", "cells_in_the_ending": 1, "outer_planes_before_relaxing": "HgSe, CuSe at 0.4 Å, CuSe at 1.3 Å, SiSe at 1.8 Å", "on_the_relaxed_bare_face": "each element's outermost atom lies at a depth of 0.0 Å for Se, 0.8 Å for Hg, 1.1 Å for Cu and 1.7 Å for Si", "note": "The lattice lengths are the unstrained crystal's, and the bare levels the strained film's.", "hse06_gap_eV": 1.04, "r2scan_rvv10_gap_without_spin_orbit_coupling_eV": 0.31, "spin_orbit_coupling_included": true, "bare_ionisation_energy_eV": 5.4, "bare_electron_affinity_eV": 4.36}, "fit": "1 cell of Cu₂HgSiSe₄(110) on 6 of Zr₂N₂S(0001), with [001] along [1-100], in 67.8 Å² and 200 atoms; the film is strained by +3.4% and −4.8% in the plane and +0.4% along its normal", "values": {"valence_offset_eV": 0.5, "conduction_offset_eV": 0.1, "work_of_separation_J_per_m2": 0.44, "shortest_distance_across_A": 1.95, "interface_dipole_eV": 0.16, "alignment": "between types I and II, as the two conduction edges are nearly level"}, "standard_errors": {}, "definitions": {"valence_offset_eV": "The film's valence edge less the substrate's.", "conduction_offset_eV": "The film's conduction edge less the substrate's.", "work_of_separation_J_per_m2": "The energy to part the interface into two relaxed slabs, with the film still strained.", "shortest_distance_across_A": "The shortest distance between an atom of the substrate and one of the film.", "interface_dipole_eV": "How far joining raises the film's levels against the substrate's, from where a common vacuum level puts them."}, "search": ["the learned potential PET-MAD, with D3's dispersion, relaxed 32 placings, and has a work of separation of 0.51 J/m² for this one", "Zr₂N₂S ends, before relaxing and in one cell of its face, in N, Zr at 0.4 Å, S at 2.3 Å", "Cu₂HgSiSe₄ ends, before relaxing and in one cell of its face, in HgSe, CuSe at 0.4 Å, CuSe at 1.3 Å, SiSe at 1.8 Å"], "other_endings": [], "bonding": "shortest distance across 1.95 Å (Cu–N, the film's atom first); contacts within 1.17 times their covalent radii and 0.7 Å of both atoms' shortest: Cu–N 1.5 per nm² at 1.95 Å, Hg–N 1.5 per nm² at 2.21 Å, Se–Zr 4.4 per nm² at 2.84–3.36 Å", "structure": {"cell_A": [[0.0, 6.256, 0.0], [-10.835, 0.0, 0.0], [0.0, 0.0, 64.0]], "symbols": "N Zr S Zr N N Zr S Zr N N Zr S Zr N N Zr S Zr N N Zr S Zr N N Zr S Zr N N Zr S Zr N N Zr S Zr N N Zr S Zr N N Zr S Zr N N Zr S Zr N N Zr S Zr N N Zr S Zr N N Zr S Zr N N Zr S Zr N N Zr S Zr N N Zr S Zr N N Zr S Zr N N Zr S Zr N N Zr S Zr N N Zr S Zr N N Zr S Zr N N Zr S Zr N N Zr S Zr N Hg Se Cu Se Cu Se Si Se Se Si Se Cu Se Cu Se Hg Hg Se Cu Se Cu Se Si Se Se Si Se Cu Se Cu Se Hg Hg Se Cu Se Cu Se Si Se Se Si Se Cu Se Cu Se Hg Hg Se Cu Se Cu Se Si Se Se Si Se Cu Se Cu Se Hg Hg Se Cu Se Cu Se Si Se Se Si Se Cu Se Cu Se Hg", "substrate_atoms": 120, "positions_from_the_learned_potential_A": [[-5.42, 1.05, 6.59], [-7.22, 2.09, 7.13], [-7.22, 0.0, 9.0], [-7.23, 2.09, 10.9], [-5.42, 1.04, 11.33], [-7.22, 2.09, 13.08], [-5.42, 1.04, 13.52], [-7.22, -0.0, 15.41], [-5.42, 1.04, 17.31], [-7.22, 2.09, 17.75], [-5.42, 1.04, 19.5], [-7.22, 2.09, 19.94], [-7.22, -0.0, 21.84], [-7.22, 2.09, 23.73], [-5.42, 1.04, 24.18], [-7.23, 2.08, 25.9], [-5.42, 1.05, 26.33], [-7.2, 6.25, 28.2], [-5.45, 1.04, 30.06], [-7.21, 2.06, 30.62], [-7.22, 4.18, 6.59], [-9.03, 5.22, 7.13], [-9.03, 3.13, 9.0], [-9.03, 5.21, 10.9], [-7.22, 4.17, 11.33], [-9.03, 5.21, 13.08], [-7.22, 4.17, 13.52], [-9.03, 3.13, 15.41], [-7.22, 4.17, 17.31], [-9.03, 5.21, 17.75], [-7.22, 4.17, 19.5], [-9.03, 5.21, 19.94], [-9.03, 3.13, 21.84], [-9.03, 5.21, 23.73], [-7.22, 4.17, 24.18], [-9.04, 5.22, 25.91], [-7.22, 4.17, 26.34], [-9.02, 3.15, 28.25], [-7.18, 4.17, 30.15], [-8.95, 5.26, 30.56], [-1.8, 1.05, 6.59], [-3.61, 2.09, 7.13], [-3.61, 0.0, 9.0], [-3.61, 2.09, 10.9], [-1.81, 1.04, 11.33], [-3.61, 2.09, 13.08], [-1.81, 1.04, 13.52], [-3.61, -0.0, 15.41], [-1.81, 1.04, 17.31], [-3.61, 2.09, 17.75], [-1.81, 1.04, 19.5], [-3.61, 2.09, 19.94], [-3.61, -0.0, 21.84], [-3.61, 2.09, 23.73], [-1.81, 1.04, 24.18], [-3.6, 2.09, 25.91], [-1.8, 1.04, 26.36], [-3.6, 0.0, 28.26], [-1.93, 1.09, 30.22], [-3.71, 2.11, 30.6], [-3.61, 4.18, 6.59], [-5.42, 5.22, 7.13], [-5.42, 3.13, 9.0], [-5.42, 5.21, 10.9], [-3.61, 4.17, 11.33], [-5.42, 5.21, 13.08], [-3.61, 4.17, 13.52], [-5.42, 3.13, 15.41], [-3.61, 4.17, 17.31], [-5.42, 5.21, 17.75], [-3.61, 4.17, 19.5], [-5.42, 5.21, 19.94], [-5.42, 3.13, 21.84], [-5.42, 5.21, 23.73], [-3.61, 4.17, 24.18], [-5.41, 5.21, 25.91], [-3.61, 4.17, 26.34], [-5.44, 3.13, 28.22], [-3.67, 4.17, 30.06], [-5.41, 5.23, 30.62], [-9.03, 1.05, 6.59], [-10.83, 2.09, 7.13], [-10.83, 0.0, 9.0], [-0.0, 2.09, 10.9], [-9.03, 1.04, 11.33], [0.0, 2.09, 13.08], [-9.03, 1.04, 13.52], [0.0, 0.0, 15.41], [-9.03, 1.04, 17.31], [0.0, 2.09, 17.75], [-9.03, 1.04, 19.5], [0.0, 2.09, 19.94], [0.0, 0.0, 21.84], [0.0, 2.09, 23.73], [-9.03, 1.04, 24.18], [-0.0, 2.08, 25.92], [-9.03, 1.05, 26.33], [-0.04, 6.24, 28.28], [-8.94, 1.03, 29.97], [-10.78, 2.06, 30.63], [-10.83, 4.18, 6.59], [-1.8, 5.22, 7.13], [-1.81, 3.13, 9.0], [-1.81, 5.21, 10.9], [0.0, 4.17, 11.33], [-1.81, 5.21, 13.08], [0.0, 4.17, 13.52], [-1.81, 3.13, 15.41], [0.0, 4.17, 17.31], [-1.81, 5.21, 17.75], [0.0, 4.17, 19.5], [-1.81, 5.21, 19.94], [-1.81, 3.13, 21.84], [-1.81, 5.21, 23.73], [0.0, 4.17, 24.18], [-1.81, 5.21, 25.92], [-0.0, 4.17, 26.36], [-1.8, 3.12, 28.31], [-10.77, 4.25, 30.22], [-1.89, 5.2, 30.7], [-4.7, 5.33, 56.7], [-5.14, 1.54, 57.41], [-3.14, 2.09, 56.34], [-2.37, 4.25, 56.96], [-8.93, 5.52, 55.47], [-8.68, 1.34, 56.43], [-6.63, 2.0, 55.74], [-6.85, 4.28, 55.63], [-1.49, 1.03, 55.08], [-1.75, 5.04, 54.92], [-10.52, 4.12, 54.55], [-10.06, 1.7, 54.55], [-5.88, 1.21, 53.69], [-5.58, 5.09, 53.77], [-3.29, 4.57, 53.26], [-3.29, 1.92, 53.29], [-9.5, 5.07, 52.24], [-9.53, 1.46, 52.22], [-7.2, 1.97, 51.85], [-6.93, 4.32, 51.84], [-2.45, 5.08, 51.09], [-2.32, 1.19, 50.83], [-0.17, 1.97, 50.53], [-0.36, 4.23, 50.37], [-6.08, 1.1, 49.94], [-6.24, 5.1, 49.79], [-4.1, 4.32, 49.49], [-3.97, 1.97, 49.24], [-10.33, 1.2, 48.48], [-10.06, 5.1, 48.47], [-7.73, 4.59, 48.11], [-7.77, 1.95, 48.07], [-3.19, 5.07, 47.05], [-3.21, 1.46, 47.03], [-0.89, 1.97, 46.66], [-0.61, 4.32, 46.65], [-6.98, 5.08, 45.9], [-6.84, 1.19, 45.64], [-4.69, 1.97, 45.34], [-4.88, 4.23, 45.18], [-10.6, 1.1, 44.75], [-10.76, 5.1, 44.6], [-8.62, 4.32, 44.3], [-8.49, 1.97, 44.05], [-4.02, 1.2, 43.29], [-3.75, 5.1, 43.28], [-1.42, 4.59, 42.92], [-1.45, 1.95, 42.88], [-7.71, 5.07, 41.86], [-7.73, 1.46, 41.84], [-5.41, 1.97, 41.47], [-5.13, 4.32, 41.45], [-0.66, 5.08, 40.71], [-0.52, 1.19, 40.45], [-9.22, 1.97, 40.15], [-9.4, 4.23, 39.99], [-4.29, 1.1, 39.56], [-4.45, 5.1, 39.41], [-2.31, 4.32, 39.11], [-2.18, 1.97, 38.86], [-8.54, 1.2, 38.1], [-8.27, 5.1, 38.09], [-5.95, 4.58, 37.7], [-5.97, 1.94, 37.68], [-1.48, 5.06, 36.54], [-1.51, 1.46, 36.66], [-10.04, 1.95, 36.36], [-9.69, 4.3, 36.38], [-5.41, 4.83, 35.32], [-5.01, 1.02, 35.3], [-2.95, 1.96, 34.91], [-3.21, 4.21, 34.63], [-8.72, 1.05, 34.59], [-8.95, 5.01, 34.33], [-6.94, 4.4, 33.5], [-6.68, 2.27, 34.33], [-1.95, 1.06, 33.15], [-2.29, 4.97, 32.57], [-10.71, 4.39, 33.09], [-10.11, 1.74, 32.66]], "relaxed_positions_A": [[-5.42, 1.05, 6.59], [-7.22, 2.09, 7.13], [-7.22, 0.0, 9.0], [-7.23, 2.09, 10.9], [-5.42, 1.04, 11.33], [-7.22, 2.09, 13.08], [-5.42, 1.04, 13.52], [-7.22, 0.0, 15.41], [-5.42, 1.04, 17.31], [-7.22, 2.09, 17.75], [-5.42, 1.04, 19.5], [-7.22, 2.09, 19.94], [-7.22, 0.0, 21.84], [-7.22, 2.09, 23.73], [-5.42, 1.04, 24.18], [-7.23, 2.08, 25.91], [-5.42, 1.04, 26.35], [-7.2, 6.25, 28.21], [-5.45, 1.05, 30.08], [-7.22, 2.07, 30.63], [-7.22, 4.18, 6.59], [-9.03, 5.22, 7.13], [-9.03, 3.13, 9.0], [-9.03, 5.21, 10.9], [-7.22, 4.17, 11.33], [-9.03, 5.21, 13.08], [-7.22, 4.17, 13.52], [-9.03, 3.13, 15.41], [-7.22, 4.17, 17.31], [-9.03, 5.21, 17.75], [-7.22, 4.17, 19.5], [-9.03, 5.21, 19.94], [-9.03, 3.13, 21.84], [-9.03, 5.21, 23.73], [-7.22, 4.17, 24.18], [-9.03, 5.22, 25.91], [-7.23, 4.17, 26.36], [-9.02, 3.15, 28.25], [-7.19, 4.18, 30.19], [-8.96, 5.26, 30.57], [-1.8, 1.05, 6.59], [-3.61, 2.09, 7.13], [-3.61, 0.0, 9.0], [-3.61, 2.09, 10.9], [-1.81, 1.04, 11.33], [-3.61, 2.09, 13.08], [-1.81, 1.04, 13.52], [-3.61, 0.0, 15.41], [-1.81, 1.04, 17.31], [-3.61, 2.09, 17.75], [-1.81, 1.04, 19.5], [-3.61, 2.09, 19.94], [-3.61, 0.0, 21.84], [-3.61, 2.09, 23.73], [-1.81, 1.04, 24.18], [-3.61, 2.09, 25.92], [-1.8, 1.04, 26.37], [-3.6, 0.01, 28.25], [-1.92, 1.08, 30.23], [-3.71, 2.11, 30.58], [-3.61, 4.18, 6.59], [-5.42, 5.22, 7.13], [-5.42, 3.13, 9.0], [-5.42, 5.21, 10.9], [-3.61, 4.17, 11.33], [-5.42, 5.21, 13.08], [-3.61, 4.17, 13.52], [-5.42, 3.13, 15.41], [-3.61, 4.17, 17.31], [-5.42, 5.21, 17.75], [-3.61, 4.17, 19.5], [-5.42, 5.21, 19.94], [-5.42, 3.13, 21.84], [-5.42, 5.21, 23.73], [-3.61, 4.17, 24.18], [-5.41, 5.21, 25.91], [-3.61, 4.17, 26.36], [-5.45, 3.14, 28.22], [-3.67, 4.17, 30.08], [-5.41, 5.24, 30.61], [-9.03, 1.05, 6.59], [-10.83, 2.09, 7.13], [-10.83, 0.0, 9.0], [-0.0, 2.09, 10.9], [-9.03, 1.04, 11.33], [0.0, 2.09, 13.08], [-9.03, 1.04, 13.52], [0.0, 0.0, 15.41], [-9.03, 1.04, 17.31], [0.0, 2.09, 17.75], [-9.03, 1.04, 19.5], [0.0, 2.09, 19.94], [0.0, 0.0, 21.84], [0.0, 2.09, 23.73], [-9.03, 1.04, 24.18], [-0.0, 2.08, 25.92], [-9.03, 1.04, 26.35], [-0.04, 6.23, 28.28], [-8.95, 1.03, 30.01], [-10.79, 2.06, 30.61], [-10.83, 4.18, 6.59], [-1.8, 5.22, 7.13], [-1.81, 3.13, 9.0], [-1.81, 5.21, 10.9], [0.0, 4.17, 11.33], [-1.81, 5.21, 13.08], [0.0, 4.17, 13.52], [-1.81, 3.13, 15.41], [0.0, 4.17, 17.31], [-1.81, 5.21, 17.75], [0.0, 4.17, 19.5], [-1.81, 5.21, 19.94], [-1.81, 3.13, 21.84], [-1.81, 5.21, 23.73], [0.0, 4.17, 24.18], [-1.81, 5.21, 25.92], [-0.0, 4.17, 26.37], [-1.79, 3.11, 28.29], [-10.77, 4.24, 30.24], [-1.89, 5.21, 30.68], [-4.69, 5.34, 56.72], [-5.14, 1.55, 57.42], [-3.13, 2.1, 56.35], [-2.37, 4.26, 56.97], [-8.93, 5.53, 55.49], [-8.67, 1.35, 56.44], [-6.63, 2.01, 55.75], [-6.85, 4.29, 55.64], [-1.48, 1.04, 55.1], [-1.74, 5.05, 54.93], [-10.51, 4.14, 54.57], [-10.05, 1.71, 54.56], [-5.87, 1.22, 53.71], [-5.58, 5.1, 53.78], [-3.28, 4.58, 53.28], [-3.28, 1.93, 53.31], [-9.49, 5.08, 52.25], [-9.52, 1.47, 52.23], [-7.19, 1.98, 51.86], [-6.92, 4.33, 51.85], [-2.45, 5.1, 51.1], [-2.31, 1.2, 50.84], [-0.17, 1.98, 50.55], [-0.35, 4.24, 50.39], [-6.07, 1.11, 49.96], [-6.23, 5.11, 49.81], [-4.1, 4.33, 49.5], [-3.96, 1.98, 49.26], [-10.32, 1.21, 48.5], [-10.05, 5.11, 48.49], [-7.73, 4.6, 48.13], [-7.76, 1.96, 48.08], [-3.18, 5.08, 47.06], [-3.21, 1.47, 47.04], [-0.88, 1.98, 46.67], [-0.61, 4.33, 46.66], [-6.97, 5.1, 45.91], [-6.83, 1.2, 45.65], [-4.69, 1.98, 45.36], [-4.87, 4.24, 45.2], [-10.6, 1.11, 44.77], [-10.75, 5.11, 44.62], [-8.62, 4.33, 44.31], [-8.49, 1.98, 44.07], [-4.01, 1.21, 43.31], [-3.74, 5.11, 43.3], [-1.41, 4.6, 42.94], [-1.45, 1.96, 42.89], [-7.7, 5.08, 41.87], [-7.73, 1.47, 41.85], [-5.4, 1.98, 41.48], [-5.13, 4.33, 41.47], [-0.66, 5.1, 40.72], [-0.52, 1.2, 40.46], [-9.21, 1.98, 40.16], [-9.39, 4.24, 40.01], [-4.28, 1.11, 39.58], [-4.44, 5.11, 39.42], [-2.3, 4.33, 39.12], [-2.17, 1.98, 38.88], [-8.53, 1.21, 38.12], [-8.26, 5.11, 38.11], [-5.94, 4.59, 37.71], [-5.97, 1.95, 37.71], [-1.46, 5.05, 36.57], [-1.46, 1.47, 36.68], [-9.99, 1.95, 36.35], [-9.65, 4.31, 36.37], [-5.37, 4.86, 35.35], [-4.99, 1.04, 35.33], [-2.92, 1.97, 34.96], [-3.19, 4.22, 34.65], [-8.7, 1.05, 34.57], [-8.94, 5.01, 34.31], [-6.9, 4.4, 33.53], [-6.67, 2.27, 34.35], [-1.98, 1.08, 33.15], [-2.33, 5.0, 32.57], [-10.74, 4.44, 33.07], [-10.18, 1.81, 32.72]], "largest_force_eV_per_A": 0.067}, "run_times": ["structure search with the learned potential PET-MAD and D3 (200 atoms): 273 s on 16 vCPUs (AMD EPYC).", "r²SCAN+rVV10 potentials and edges of a bulk crystal in our DFT code, 2 runs (10 to 16 atoms): 8 to 11 s each on 16 vCPUs (AMD EPYC).", "HSE06 band edges of a bulk crystal in our DFT code, 2 runs (10 to 16 atoms): 9 to 12 s each on 16 vCPUs (AMD EPYC).", "r²SCAN+rVV10 relaxation of a slab in our DFT code, 3 runs (80 to 200 atoms): 193 to 2,202 s each on 16 vCPUs (AMD EPYC).", "r²SCAN+rVV10 single point of a slab in our DFT code, 3 runs (80 to 200 atoms): 59 to 581 s each on 16 vCPUs (AMD EPYC, Intel Xeon)."]}